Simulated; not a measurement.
{"formula": "Ba2LuCmO6", "space_group": "Fm-3m", "property": "magnetic ordering temperature, exchange couplings and magnons", "method": {"name": "r²SCAN linear response, with a classical Monte Carlo", "program": "The DFT code and UppASD 6.0.2", "known_error": "Our tests had too few crystals with such spins to give its error, but a weak ferromagnet's temperature can be over ten times too high."}, "notes": ["These values belong to the calculated collinear order, which may well not be the real one, and another order would have others.", "The spins are turned slightly, with all the electrons free to relax, and the energy is mapped on E = −Σ J e·e over pairs of unit vectors, so a positive J favours parallel spins.", "The response is on a k-mesh of 512 points, with 112 empty bands and a smearing of 0.1 eV.", "The Curie–Weiss temperature is much rougher than an ordering temperature, and can have the wrong sign where couplings compete.", "The remaining notes are on the crystal's structure and ground state.", "Nearly all the compounds of Cm from which the hull is built are copies of like elements' compounds, so a missing competing phase is likelier than usual.", "A partly filled 5f shell has several states in r²SCAN, and a calculation can end in one that is up to 0.1 eV per atom above the lowest, with another gap and another ranking of the magnetic orders.", "The ground state's moments on curium are the spins alone, without the orbital moments that spin–orbit coupling brings. The real moments on curium, and their order, may be quite different, or they may vanish.", "r²SCAN can choose the wrong magnetic order in a metal."], "caution": "Some of these results are doubtful; see the notes after them.", "structure": {"cell": {"a": 8.626}, "sites": [["Ba", "8c", 0.25, 0.25, 0.25], ["Lu", "4a", 0, 0, 0], ["Cm", "4b", 0.5, 0.5, 0.5], ["O", "24e", 0.251, 0, 0]], "relaxed_in": "r²SCAN", "starting_structure": "a guess, made by putting other elements into another crystal's structure, with its cell estimated from like compounds, by learned potentials and a fit to DFT's volumes"}, "values": {"curie_temperature_K": null}, "ground_state": {"method": "r²SCAN", "program": "dft", "energy_above_hull_meV_per_atom": 10, "magnetic_order": "ferromagnetic", "kind_of_order_is_decided_in_this_method": false}, "notes_on_the_results": {"notes": ["Because of the f moments of Cm, none of the figures below is given as a value.", "An oxide or a halide without a gap is often a false metal, whose couplings can be far from the real crystal's.", "In this calculation it is a metal. Its spins are Cm 4.99 μB, with what they induce around them. The moment on O (0.12 μB) counts as induced, and not as a spin. Spin–orbit coupling is left out, and the functional describes the f moments of Cm badly, so what follows may be far from the truth.", "The chief couplings in meV, each with the first atom's number of such neighbours: Cm–Cm +1.5 (12 at 6.10 Å), +15.8 (6 at 8.63 Å), −0.13 (12 at 12.20 Å).", "All of one atom's couplings add up to: Cm +101 meV. The model fades them out between 7 and 14 Å, and each sum is of the faded ones, though the chief couplings are given whole.", "In the model this order is stable against every small turn, so no spiral, canting or other order lies lower.", "In a classical Monte Carlo (UppASD) it orders at 326 K, against 390 K in mean field. The order's stiffness depends on distant couplings, which fade out of the model between 7 and 14 Å, so the Monte Carlo's figure is rough. The Curie–Weiss temperature is +390 K.", "Magnons, by UppASD's linear spin-wave theory without anisotropy: their band is 74 meV wide, and the stiffness D of ħω = Dq² is 452 meV Å². That is an exchange stiffness A of 5.6 pJ/m. But the long waves depend too much on distant couplings for that to be given as a value. The higher magnons would be broadened by the electrons' spin flips.", "The remaining notes are on the crystal's structure and ground state.", "The magnetic order is undecided, since the lowest states are too close to rank with confidence.", "r²SCAN puts the filled 5f levels of curium too high and the empty ones too low, which can close a gap, and then makes its magnetic order unreliable. Such salts are usually insulators, so the real crystal may well have a gap."]}, "run_times": {"this_property": ["r²SCAN single point (10 atoms, 5×5×5 k-mesh, spin-polarised, light settings): 17 s on 4 vCPUs (Intel Xeon).", "r²SCAN single point with exchange couplings (10 atoms, 8×8×8 k-mesh, spin-polarised): 2.3 min on 16 vCPUs (Intel Xeon).", "UppASD, classical Heisenberg Monte Carlo temperature scan with the model's ground state and spin waves (1 spin and 39 couplings per cell, supercells of some thousands of spins): 30 s on 16 vCPUs (AMD EPYC).", "Together these used 46 vCPU-minutes."]}}